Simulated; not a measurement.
{"material": "C2/c BiO₂(100) on I-42d CuBSe₂(101)", "family": "junctions of semiconductors and insulators", "design": {"substrate": "CuBSe2", "film": "BiO2", "fit": 1}, "method": "One abrupt interface between two stoichiometric slabs in vacuum, at 0 K, with the film strained to the substrate. Indices are on the axes of each space group's standard setting. Each crystal was relaxed beforehand in r²SCAN+rVV10 in VASP. The learned potential PET-MAD ranked its faces and endings, and with D3 chose the arrangement, and but for magnetic metals and some other magnets set the film's thinning and inner displacements and each slab's far face, which DFT holds as they are. r²SCAN+rVV10 in our DFT code (PAW, 480 eV, dipole correction) relaxed up to 6 Å on each side of the interface, and the same atoms of each slab alone, for up to three pairs of endings. The values are those of the pair with the highest work of separation less the cost of its two cuts, which is the potential's less what the bare slabs gain in DFT. Band edges are those of the unstrained bulk crystals in HSE06, plus any spin–orbit shift from r²SCAN in VASP, lined up by the atoms' potentials in each slab's middle, and followed to the interface along any field there.", "check_against_measurements": {"summary": "The valence offsets were compared with published measurements on 103 pairs, whatever face was measured, and the conduction offsets on 40, many of them derived from measured gaps. They were 0.91 and 0.93 eV off (root mean square). Half of the valence offsets were within 0.38 eV, but 19 missed by over 1 eV, and the worst by 3.9 eV. Sorted afterwards, those with a face that is said to be made neutral by a partly filled plane, or with a warning of a field, did no better than predicting no change, and those with a gap of over 6 eV were about 1.2 eV off. The work and the dipole are unchecked. About a fifth of the library was added after this comparison: most of its magnets, ordered alloys and semimetals, every crystal of over 24 atoms, and those with Pr, Nd or a noble gas.", "properties": {"valence offset": {"bar": "missed, with a mean error in a change of 0.92 eV, against a bar of 0.35 and 1.76 for predicting no change", "least_change_taken_as_resolved": "0.95 eV"}, "conduction offset": {"bar": "missed, with a mean error in a change of 0.70 eV, against a bar of 0.35 and 1.42 for predicting no change", "least_change_taken_as_resolved": "0.95 eV"}}}, "known_limit": "Our DFT code often warns that a k-mesh, which is shifted off Γ, lacks the crystal's symmetry. For 107 bulk crystals with that warning, the HSE06 gaps were within 0.1 eV of VASP's. Its effect on the slabs is untested.", "warnings": ["Nothing tests how far the two crystals would react in time, or whether this interface could be grown. Other faces, endings or oxygen contents can give very different values."], "caution": "Some of these results are doubtful; see the notes after them.", "substrate": {"formula": "CuBSe2", "space_group": "I-42d", "lattice_lengths_A": [5.273, 5.273, 9.643], "face": "(101)", "cells_in_the_ending": 1, "outer_planes_before_relaxing": "Cu, Se at 0.6 Å, Cu at 1.2 Å, Se at 1.9 Å", "on_the_relaxed_bare_face": "each element's outermost atom lies at a depth of 0.0 Å for Se, 0.3 Å for Cu and 1.9 Å for B", "hse06_gap_eV": 2.34, "r2scan_rvv10_gap_without_spin_orbit_coupling_eV": 1.66, "spin_orbit_coupling_included": true, "bare_ionisation_energy_eV": 5.24, "bare_electron_affinity_eV": 2.9}, "film": {"formula": "BiO2", "space_group": "C2/c", "lattice_lengths_A": [12.357, 5.165, 5.562], "face": "(100)", "cells_in_the_ending": 1, "outer_planes_before_relaxing": "Bi, O₂ at 1.1 Å, O₂ at 2.1 Å, Bi₂ at 2.9 Å (the cut goes through a plane of Bi₂, and leaves it partly filled, with Bi)", "on_the_relaxed_bare_face": "each element's outermost atom lies at a depth of 0.0 Å for Bi and 0.5 Å for O", "note": "The lattice lengths are the unstrained crystal's, and the bare levels the strained film's.", "hse06_gap_eV": 2.31, "r2scan_rvv10_gap_without_spin_orbit_coupling_eV": 1.63, "spin_orbit_coupling_included": true, "bare_ionisation_energy_eV": 6.28, "bare_electron_affinity_eV": 3.97}, "fit": "2 cells of BiO₂(100) on 2 of CuBSe₂(101), with [010] along [010], in 58.0 Å² and 160 atoms; the film is strained by +2.1% and −1.2% in the plane and −0.3% along its normal", "values": {"valence_offset_eV": -1.01, "conduction_offset_eV": -1.04, "work_of_separation_J_per_m2": 1.09, "shortest_distance_across_A": 1.84, "interface_dipole_eV": 0.03, "alignment": "staggered (type II), with the lower conduction edge in BiO₂ and the higher valence edge in CuBSe₂"}, "standard_errors": {}, "definitions": {"valence_offset_eV": "The film's valence edge less the substrate's.", "conduction_offset_eV": "The film's conduction edge less the substrate's.", "work_of_separation_J_per_m2": "The energy to part the interface into two relaxed slabs, with the film still strained.", "shortest_distance_across_A": "The shortest distance between an atom of the substrate and one of the film.", "interface_dipole_eV": "How far joining raises the film's levels against the substrate's, from where a common vacuum level puts them."}, "search": ["the learned potential PET-MAD, with D3's dispersion, relaxed 64 placings of 2 pairs of endings, and has a work of separation of 1.15 J/m² for this one", "CuBSe₂ ends, before relaxing and in one cell of its face, in Cu, Se at 0.6 Å, Cu at 1.2 Å, Se at 1.9 Å", "BiO₂ ends, before relaxing and in one cell of its face, in Bi, O₂ at 1.1 Å, O₂ at 2.1 Å, Bi₂ at 2.9 Å (the cut goes through a plane of Bi₂, and leaves it partly filled, with Bi)"], "other_endings": ["in the same DFT with CuBSe₂ ending in Se, B at 0.4 Å, Se at 0.9 Å, B at 1.5 Å, which ranks 0.84 J/m² behind: valence offset −0.61 eV, conduction offset −0.64 eV, dipole −0.07 eV and work of separation 0.25 J/m², with a bare ionisation energy of 5.74 eV for CuBSe₂ and O–Se nearest across (its joined cell's furthest atom, of B, moved 0.78 Å)"], "bonding": "shortest distance across 1.84 Å (O–Cu, the film's atom first); contacts within 1.17 times their covalent radii and 0.7 Å of both atoms' shortest: O–Cu 12.1 per nm² at 1.84–1.97 Å, Bi–Cu 1.7 per nm² at 2.93 Å", "structure": {"cell_A": [[5.273, 0.0, 0.0], [0.0, 10.991, 0.0], [0.0, 0.0, 56.0]], "symbols": "Se B Se B Se Cu Se Cu Se B Se B Se Cu Se Cu Se B Se B Se Cu Se Cu Se B Se B Se Cu Se Cu Se B Se B Se Cu Se Cu Se B Se B Se Cu Se Cu Se B Se B Se Cu Se Cu Se B Se B Se Cu Se Cu Bi O O O O Bi Bi O O O O Bi Bi O O O O Bi Bi O O O O Bi Bi O O O O Bi Bi O O O O Bi Bi O O O O Bi Bi O O O O Bi Bi O O O O Bi Bi O O O O Bi Bi O O O O Bi Bi O O O O Bi Bi O O O O Bi Bi O O O O Bi Bi O O O O Bi Bi O O O O Bi", "substrate_atoms": 64, "positions_from_the_learned_potential_A": [[3.92, 0.52, 7.45], [2.93, 1.99, 8.33], [3.73, 3.81, 8.15], [5.27, 10.91, 8.87], [1.24, 1.63, 9.26], [5.22, 3.47, 10.0], [1.57, 5.07, 10.62], [2.64, 1.29, 11.16], [3.95, 3.1, 11.97], [2.63, 4.66, 12.35], [1.08, 0.86, 12.92], [5.27, 2.55, 13.49], [1.32, 4.12, 13.86], [2.64, 0.44, 14.65], [4.2, 2.13, 15.23], [2.64, 3.82, 15.81], [1.32, 0.13, 16.6], [5.27, 1.7, 16.96], [1.08, 3.39, 17.54], [5.27, 5.08, 18.12], [3.96, 1.16, 18.49], [2.64, 2.97, 19.28], [4.19, 4.65, 19.84], [5.22, 0.82, 20.5], [1.32, 2.65, 21.17], [5.26, 4.18, 21.59], [3.66, 0.4, 22.24], [2.58, 2.17, 22.76], [4.01, 3.61, 23.13], [0.35, 0.19, 23.53], [1.55, 1.98, 24.48], [3.08, 2.02, 26.34], [1.28, 6.02, 7.45], [0.29, 7.49, 8.33], [1.09, 9.31, 8.15], [2.63, 5.41, 8.87], [3.87, 7.13, 9.26], [2.58, 8.97, 10.0], [4.2, 10.56, 10.62], [0.0, 6.79, 11.16], [1.32, 8.59, 11.97], [5.27, 10.15, 12.35], [3.71, 6.36, 12.92], [2.64, 8.05, 13.49], [3.96, 9.62, 13.86], [5.27, 5.93, 14.65], [1.56, 7.62, 15.23], [5.27, 9.31, 15.81], [3.96, 5.62, 16.6], [2.64, 7.2, 16.96], [3.71, 8.89, 17.54], [2.64, 10.58, 18.12], [1.32, 6.65, 18.49], [5.27, 8.46, 19.28], [1.55, 10.16, 19.86], [2.61, 6.31, 20.47], [3.92, 8.16, 21.15], [2.61, 9.69, 21.61], [0.99, 5.91, 22.15], [5.16, 7.67, 22.72], [1.37, 9.08, 23.14], [2.85, 5.6, 23.43], [4.29, 7.07, 24.45], [3.0, 7.92, 26.26], [2.85, 4.96, 48.55], [3.79, 6.81, 48.07], [4.72, 4.15, 48.01], [2.12, 3.57, 46.95], [1.48, 6.09, 47.08], [3.07, 7.3, 46.22], [0.32, 4.53, 46.19], [4.0, 5.63, 45.3], [4.72, 8.33, 45.34], [2.15, 7.78, 44.43], [1.23, 5.04, 44.4], [0.45, 6.91, 43.31], [2.92, 4.17, 43.31], [1.25, 3.27, 42.21], [2.12, 6.01, 42.2], [4.66, 5.43, 41.25], [3.99, 8.18, 41.25], [0.37, 3.76, 40.39], [3.0, 6.51, 40.39], [1.35, 7.58, 39.52], [2.03, 4.84, 39.52], [4.77, 4.25, 38.56], [3.88, 7.0, 38.57], [3.09, 3.36, 37.47], [0.29, 6.11, 37.47], [3.89, 5.21, 36.37], [4.76, 7.95, 36.36], [2.02, 7.37, 35.41], [1.35, 4.62, 35.41], [3.01, 5.7, 34.55], [0.37, 8.45, 34.55], [3.98, 4.03, 33.69], [4.66, 6.77, 33.68], [2.13, 6.19, 32.73], [1.25, 3.44, 32.73], [0.45, 5.3, 31.63], [2.92, 8.05, 31.63], [1.26, 7.13, 30.48], [2.09, 4.38, 30.43], [4.7, 4.02, 29.52], [3.85, 6.77, 29.47], [0.33, 7.75, 28.75], [3.01, 5.01, 28.66], [1.22, 5.99, 27.82], [1.97, 3.33, 27.66], [4.67, 8.51, 27.03], [3.81, 5.51, 26.81], [0.4, 4.68, 26.19], [2.85, 10.46, 48.55], [3.79, 1.31, 48.07], [4.72, 9.65, 48.01], [2.12, 9.07, 46.95], [1.48, 0.59, 47.08], [3.07, 1.81, 46.22], [0.32, 10.03, 46.19], [4.0, 0.14, 45.3], [4.72, 2.83, 45.34], [2.15, 2.29, 44.43], [1.23, 10.53, 44.4], [0.45, 1.42, 43.31], [2.92, 9.66, 43.31], [1.25, 8.76, 42.21], [2.12, 0.52, 42.2], [4.66, 10.93, 41.25], [3.99, 2.68, 41.25], [0.37, 9.26, 40.39], [3.0, 1.01, 40.39], [1.35, 2.09, 39.52], [2.03, 10.33, 39.52], [4.77, 9.75, 38.56], [3.88, 1.5, 38.57], [3.09, 8.85, 37.47], [0.29, 0.61, 37.47], [3.89, 10.7, 36.37], [4.76, 2.46, 36.36], [2.02, 1.87, 35.41], [1.35, 10.12, 35.41], [3.01, 0.2, 34.55], [0.37, 2.95, 34.55], [3.98, 9.52, 33.69], [4.66, 1.28, 33.68], [2.13, 0.7, 32.73], [1.25, 8.94, 32.73], [0.45, 10.79, 31.63], [2.92, 2.55, 31.63], [1.24, 1.67, 30.48], [2.08, 9.86, 30.43], [4.7, 9.48, 29.64], [3.87, 1.29, 29.47], [0.33, 2.29, 28.73], [3.06, 10.49, 28.7], [1.19, 0.46, 27.92], [1.96, 8.84, 27.62], [4.75, 2.82, 26.86], [3.75, 0.14, 26.76], [0.41, 10.26, 26.29]], "relaxed_positions_A": [[3.92, 0.52, 7.45], [2.93, 1.99, 8.33], [3.73, 3.81, 8.15], [5.27, 10.91, 8.87], [1.24, 1.63, 9.26], [5.22, 3.47, 10.0], [1.57, 5.07, 10.62], [2.64, 1.29, 11.16], [3.95, 3.1, 11.97], [2.63, 4.66, 12.35], [1.08, 0.86, 12.92], [5.27, 2.55, 13.49], [1.32, 4.12, 13.86], [2.64, 0.44, 14.65], [4.2, 2.13, 15.23], [2.64, 3.82, 15.81], [1.32, 0.13, 16.6], [5.27, 1.7, 16.96], [1.08, 3.39, 17.54], [5.27, 5.08, 18.12], [3.96, 1.16, 18.49], [2.64, 2.97, 19.28], [4.19, 4.65, 19.86], [5.22, 0.83, 20.5], [1.31, 2.64, 21.18], [5.26, 4.19, 21.61], [3.66, 0.41, 22.24], [2.55, 2.15, 22.79], [3.96, 3.64, 23.16], [0.32, 0.12, 23.53], [1.37, 1.99, 24.45], [2.7, 1.9, 26.49], [1.28, 6.02, 7.45], [0.29, 7.49, 8.33], [1.09, 9.31, 8.15], [2.63, 5.41, 8.87], [3.87, 7.13, 9.26], [2.58, 8.97, 10.0], [4.2, 10.56, 10.62], [0.0, 6.79, 11.16], [1.32, 8.59, 11.97], [5.27, 10.15, 12.35], [3.71, 6.36, 12.92], [2.64, 8.05, 13.49], [3.96, 9.62, 13.86], [5.27, 5.93, 14.65], [1.56, 7.62, 15.23], [5.27, 9.31, 15.81], [3.96, 5.62, 16.6], [2.64, 7.2, 16.96], [3.71, 8.89, 17.54], [2.64, 10.58, 18.12], [1.32, 6.65, 18.49], [5.27, 8.46, 19.28], [1.55, 10.16, 19.86], [2.62, 6.33, 20.46], [3.96, 8.16, 21.14], [2.64, 9.69, 21.59], [1.05, 5.89, 22.16], [5.23, 7.64, 22.7], [1.42, 9.08, 23.12], [2.92, 5.71, 23.52], [4.33, 7.29, 24.44], [2.58, 7.28, 27.26], [2.65, 4.74, 48.71], [3.59, 6.59, 48.23], [4.52, 3.93, 48.17], [1.92, 3.35, 47.11], [1.28, 5.87, 47.24], [2.87, 7.08, 46.38], [0.12, 4.31, 46.35], [3.8, 5.41, 45.46], [4.52, 8.11, 45.5], [1.95, 7.56, 44.59], [1.03, 4.82, 44.56], [0.25, 6.69, 43.47], [2.73, 3.95, 43.47], [1.05, 3.05, 42.37], [1.92, 5.79, 42.36], [4.46, 5.21, 41.41], [3.79, 7.96, 41.41], [0.17, 3.54, 40.55], [2.81, 6.29, 40.55], [1.15, 7.36, 39.68], [1.83, 4.62, 39.68], [4.57, 4.03, 38.72], [3.69, 6.78, 38.73], [2.89, 3.14, 37.63], [0.09, 5.89, 37.63], [3.69, 4.99, 36.53], [4.56, 7.73, 36.52], [1.82, 7.15, 35.57], [1.15, 4.4, 35.57], [2.81, 5.48, 34.71], [0.17, 8.23, 34.71], [3.79, 3.81, 33.85], [4.47, 6.55, 33.84], [1.93, 5.97, 32.89], [1.05, 3.22, 32.89], [0.25, 5.08, 31.79], [2.73, 7.83, 31.79], [1.06, 6.91, 30.6], [2.1, 4.22, 30.85], [4.95, 4.07, 29.53], [3.63, 6.64, 29.59], [0.02, 7.68, 28.98], [2.91, 4.65, 28.89], [1.06, 6.18, 27.67], [1.59, 3.1, 27.44], [4.07, 8.45, 27.32], [3.53, 5.71, 26.84], [0.07, 4.76, 26.26], [2.65, 10.24, 48.71], [3.59, 1.09, 48.23], [4.52, 9.43, 48.17], [1.92, 8.85, 47.11], [1.28, 0.37, 47.24], [2.87, 1.59, 46.38], [0.12, 9.81, 46.35], [3.8, -0.08, 45.46], [4.52, 2.61, 45.5], [1.95, 2.07, 44.59], [1.03, 10.31, 44.56], [0.25, 1.2, 43.47], [2.73, 9.44, 43.47], [1.05, 8.54, 42.37], [1.92, 0.3, 42.36], [4.46, 10.71, 41.41], [3.79, 2.46, 41.41], [0.17, 9.04, 40.55], [2.81, 0.79, 40.55], [1.15, 1.87, 39.68], [1.83, 10.11, 39.68], [4.57, 9.53, 38.72], [3.69, 1.28, 38.73], [2.89, 8.63, 37.63], [0.09, 0.39, 37.63], [3.69, 10.48, 36.53], [4.56, 2.24, 36.52], [1.82, 1.65, 35.57], [1.15, 9.9, 35.57], [2.81, -0.02, 34.71], [0.17, 2.73, 34.71], [3.79, 9.3, 33.85], [4.47, 1.06, 33.84], [1.93, 0.48, 32.89], [1.05, 8.72, 32.89], [0.25, 10.57, 31.79], [2.73, 2.33, 31.79], [1.1, 1.43, 30.47], [1.92, 9.68, 30.69], [4.52, 9.34, 29.95], [3.6, 1.5, 29.53], [0.11, 2.16, 28.75], [2.79, 10.43, 28.92], [0.61, 0.31, 27.86], [1.51, 8.67, 27.82], [4.26, 2.96, 27.06], [3.39, 0.23, 26.18], [-0.13, 10.12, 26.24]], "largest_force_eV_per_A": 0.071}, "notes_on_the_results": {"warnings": ["BiO₂'s bare levels, and so the dipole, are those of its partly filled plane, and may be far from a real surface's. So may the line-up, where the crystals hardly bond.", "The joined cell has next to no gap in r²SCAN, so the offsets depend on how the states there are filled.", "The joined cell has rearranged, moving an atom of Cu in CuBSe₂ by 3.3 Å, and another search could end elsewhere.", "The crystals have begun to react or mix, and the values include that. These atoms have lost at least half of their shortest bonds to their own crystal, and are bonded to the other: 2 Cu of CuBSe₂ (from Se to O) and 1 O of BiO₂ (from Bi to Cu)."]}, "run_times": ["structure search with the learned potential PET-MAD and D3 (160 atoms): 625 s on 16 vCPUs (AMD EPYC).", "r²SCAN+rVV10 potentials and edges of a bulk crystal in our DFT code, 2 runs (8 to 12 atoms): 9 to 20 s each on 16 vCPUs (AMD EPYC).", "HSE06 band edges of a bulk crystal in our DFT code, 2 runs (8 to 12 atoms): 13 to 15 s each on 16 vCPUs (AMD EPYC).", "r²SCAN+rVV10 relaxation of a slab in our DFT code, 5 runs (64 to 160 atoms): 96 to 2,344 s each on 16 vCPUs (AMD EPYC).", "r²SCAN+rVV10 single point of a slab in our DFT code, 5 runs (64 to 160 atoms): 29 to 180 s each on 16 vCPUs (AMD EPYC)."]}